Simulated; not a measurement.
{"formula": "K2VAs2", "space_group": "Ibam", "property": "magnetic ground state among collinear orders", "method": {"name": "r²SCAN+rVV10", "program": "dft", "known_error": "On insulators without a U in our tests, it told rightly whether a magnet has a net moment or is an antiferromagnet in 124 of 135, missed measured ordered moments by 0.4 μB on average, and gave an order to 9 of 22 that really have none. Its competing phases and elements may have used any of our builds. Put on one zero, their energies agreed within 0.13 meV per atom in nine of ten, but about one magnetic run in fifty ended in another state."}, "notes": ["The moments are spins alone, and a site's is that within a sphere whose radius is about 0.4 of its atom's shortest bond."], "caution": "Some of these results are doubtful; see the notes after them.", "structure": {"cell": {"a": 7.125, "b": 13.334, "c": 6.178}, "sites": [["K", "8j", 0.1563, 0.3484, 0], ["V", "4a", 0, 0, 0.25], ["As", "8j", 0.1835, 0.0981, 0]], "relaxed_in": "r²SCAN+rVV10", "starting_structure": "a guess, made by putting other elements into another crystal's structure, and relaxing or resizing it with learned potentials"}, "values": {"magnetic_order": "antiferromagnetic", "kind_of_order_is_decided_in_this_method": true, "net_moment_μB_per_formula_unit": 0.0, "site_moments_μB": {"V": [1.34, -1.34], "As": [0.14, -0.14]}, "list_of_orders": [{"order": "the ground state's order (spins opposed in none of the V–V pairs at 3.09 Å, all at 7.13 Å and half at 7.56 Å)", "energy_meV_per_magnetic_atom": -1.5}, {"order": "spins opposed in none of the V–V pairs at 3.09 Å, none at 7.13 Å and all at 7.56 Å", "energy_meV_per_magnetic_atom": -0.7}, {"order": "parallel spins", "energy_meV_per_magnetic_atom": 0}, {"order": "spins opposed in half of the V–V pairs at 3.09 Å, none at 7.13 Å and half at 7.56 Å (0.8 μB on V)", "energy_meV_per_magnetic_atom": 264}]}, "ground_state": {"method": "r²SCAN+rVV10", "program": "dft", "energy_above_hull_meV_per_atom": 0}, "notes_on_the_results": {"notes": ["By their coarse meshes of k-points, the list's energies can be several meV off.", "Spins are parallel out to 6.18 Å, and opposed in all of the V–V pairs at 7.13 Å and in half at 7.56 Å. The spins form alternating (110) layers, 6.3 Å apart.", "This is the lowest state found from nine collinear starts. The list's distances and energies, per V, are from rougher runs with fewer k-points, on the structure relaxed from parallel spins. With the full k-points, and relaxed only where that promised a gain, this state lies 1.5 meV per V below parallel spins. Relaxing this order promised next to no gain, so its structure is the one to which the parallel start relaxed. The list leaves out further states, from +265 up.", "Calculated moments can open a gap as narrow as this crystal's in one that is really a metal, as r²SCAN's do in TaSe₂, though a real gap may also be wider."]}}